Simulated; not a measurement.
{"series": "Competing phases: a (hkl) superlattice of rutile TiO₂ and GeO₂, with 1 and 3 planes of cations in turn, stress-free", "what_changes": "the layers' plane", "about": "These values are gathered from the members' own records, and the series may have further members that aren't given here. A pair of members is compared in the methods that have both. The methods disagree on it if two put it in opposite orders, each by more than any stated margin, and it's otherwise too close to tell if one is within that margin. Signs are counted likewise. A percentage is null where the mean size is within the margin. Agreement between methods doesn't show that they're right.", "quantities": [{"quantity": "its energy over the compounds into which it could split, in meV per formula unit", "methods_and_checks": ["DFT in VASP at 0 K, in small ordered cells, from structures that the learned potential PET-MAD proposed. Each functional has its own relaxations, but for HSE06, which is on the r²SCAN+rVV10 structures. For such cells it has no check against measurements."], "members": [{"member": "(001)", "r²SCAN+rVV10": 76.8, "PBEsol": 72.7, "LDA": 78.4, "HSE06": 77.0}, {"member": "(100)", "r²SCAN+rVV10": 12.1, "PBEsol": 3.5, "LDA": 5.0, "HSE06": 15.1}, {"member": "(101)", "r²SCAN+rVV10": 65.5, "PBEsol": 64.0, "LDA": 68.2, "HSE06": 67.1}, {"member": "(110)", "r²SCAN+rVV10": 28.3, "PBEsol": 17.4, "LDA": 19.7, "HSE06": 27.5}], "agreement": {"margin": 1.5, "all methods": {"on_each_member's_sign": {"agree": 4, "disagree": 0}, "on_each_pair's_order": {"agree": 6, "disagree": 0}}, "PBEsol against r²SCAN+rVV10": {"on_each_member's_sign": {"agree": 4, "disagree": 0}, "on_each_pair's_order": {"agree": 6, "disagree": 0}, "mean_difference": -6.27, "mean_absolute_difference_as_percent_of_the_mean_size": 13.7, "mean_absolute_difference_in_changes_between_members_as_percent_of_their_mean_size": 14.1}, "LDA against r²SCAN+rVV10": {"on_each_member's_sign": {"agree": 4, "disagree": 0}, "on_each_pair's_order": {"agree": 6, "disagree": 0}, "mean_difference": -2.85, "mean_absolute_difference_as_percent_of_the_mean_size": 10.9, "mean_absolute_difference_in_changes_between_members_as_percent_of_their_mean_size": 18.4}, "HSE06 against r²SCAN+rVV10": {"on_each_member's_sign": {"agree": 4, "disagree": 0}, "on_each_pair's_order": {"agree": 6, "disagree": 0}, "mean_difference": 1.0, "mean_absolute_difference_as_percent_of_the_mean_size": 3.1, "mean_absolute_difference_in_changes_between_members_as_percent_of_their_mean_size": 5.5}}}]}